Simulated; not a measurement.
{"property": "segregation of a dopant, solute or vacancy to a planar fault", "host": "Ag", "host_structure": "fcc", "fault": "top of the slip by 1/6[1 1 -2] on (1 1 1)", "guest": "Ga on a site of Ag", "series": ["Guests on sites of Ag at the top of the slip by 1/6[1 1 -2] on (1 1 1) in fcc Ag"], "definition": "A segregation energy is that of the cell with the guest at a site, less that with it at the reference, 10.7 Å from the fault's middle. A negative one means that the fault binds the guest. The crystal has slipped by 0.52 of the vector, where its energy is highest, so a negative one lowers the barrier to slip.", "method": "r²SCAN in our DFT code, with plane waves and PAW, in a fixed periodic cell of 108 sites, in which the faults lie 21 Å apart and the guest 10.1 Å from its images. The learned potential PET-MAD, which knows no charge, relaxed 15 starts, with the guest or its neighbours pushed off each site. r²SCAN relaxed every atom, from each ideal site, keeping each start's symmetry, with each atomic plane's centre held sideways. The plane waves faded out smoothly about a cutoff of 420 eV, with Gaussian smearing of 0.2 eV, and energies are taken to zero width. It was relaxed on 4×4×1 k-points, and its energy is on 6×6×2. Our DFT code's search for lower electronic states ran on each final structure, on the coarser mesh, and included magnetic ones. PBEsol and RPBE repeated the main sites as single points on r²SCAN's structures, at 330 and 330 eV. The structures were scaled by 0.988 for PBEsol and 1.026 for RPBE, which brings the pure host to that functional's own volume. As one of a random few per cent, r²SCAN's single points were repeated in VASP 6.6.1, at 520 eV and from our DFT code's moments, on the coarser mesh and with our DFT code's change to the finer one added. There is no spin–orbit coupling, and no vibration or temperature. Neighbours are listed out to 3.54 Å, or to 1.22 times the nearest one's distance if that is more.", "known_errors": "These segregation energies haven't been checked against measurements. Wider or longer cells, or denser k-meshes, moved the energies of ten substitutional solutes in nonmagnetic elemental metals by 0.005 eV (5%) on average, and at most by 0.02. Larger cells weren't tried in compounds. A search with three times the starts and no symmetry changed one of 13 cases drawn at random, none of them an interstitial, by over 0.01 eV. That was Ni in TiN, by 0.06, which can leave its site in several directions. A metal's expansion is an estimate, corrected by the finer mesh's stress and a guessed stiffness, and can differ by 0.05 Å from its relaxed structure's.", "segregation_energy_on_the_site_nearest_the_fault's_middle_eV": {"r2SCAN": -0.017, "PBEsol": -0.034, "RPBE": -0.018, "r2SCAN in VASP": -0.017}, "agreement": "The methods agree on the sign. They span 0.017, or 79% of their mean size.", "sites": [{"height_ang": -1.22, "segregation_energy_eV": {"r2SCAN": -0.017, "PBEsol": -0.034, "RPBE": -0.018, "r2SCAN in VASP": -0.017}, "r2SCAN": {"without_the_guest": {"neighbours_ang": "2 Ag at 2.839, 9 Ag at 2.904, 1 Ag at 3.479, 1 Ag at 3.527", "bader_charge_e": 0.0}, "neighbours_ang": "2 Ag at 2.802, 1 Ag at 2.859, 2 Ag at 2.871, 4 Ag at 2.879, 2 Ag at 2.894, 1 Ag at 3.534", "move_off_the_site_ang": 0.03, "bader_charge_e": 0.25, "segregation_on_the_coarser_mesh_eV": -0.04}}, {"height_ang": -3.59, "segregation_energy_eV": {"r2SCAN": 0.007, "PBEsol": -0.001, "RPBE": 0.005, "r2SCAN in VASP": 0.007}, "r2SCAN": {"without_the_guest": {"neighbours_ang": "12 Ag at 2.903", "bader_charge_e": 0.0}, "neighbours_ang": "12 Ag at 2.886", "move_off_the_site_ang": 0.0, "bader_charge_e": 0.25, "segregation_on_the_coarser_mesh_eV": 0.002}}, {"height_ang": -5.96, "segregation_energy_eV": {"r2SCAN": 0.005}, "r2SCAN": {"without_the_guest": {"neighbours_ang": "12 Ag at 2.903", "bader_charge_e": 0.0}, "neighbours_ang": "12 Ag at 2.886", "move_off_the_site_ang": 0.0, "bader_charge_e": 0.25, "segregation_on_the_coarser_mesh_eV": 0.012}}, {"height_ang": -8.33, "segregation_energy_eV": {"r2SCAN": 0.002}, "r2SCAN": {"without_the_guest": {"neighbours_ang": "12 Ag at 2.903", "bader_charge_e": 0.0}, "neighbours_ang": "12 Ag at 2.886", "move_off_the_site_ang": 0.0, "bader_charge_e": 0.25, "segregation_on_the_coarser_mesh_eV": 0.006}}, {"height_ang": -10.7, "role": "the reference", "stands_at_eV": 0.0, "r2SCAN": {"without_the_guest": {"neighbours_ang": "12 Ag at 2.903", "bader_charge_e": 0.0}, "neighbours_ang": "12 Ag at 2.886", "move_off_the_site_ang": 0.0, "bader_charge_e": 0.25}}], "change_in_the_fault's_energy_for_each_percent_of_those_sites_mJ_per_m2": {"about": "It's an estimate for dilute guests spread at random, with no segregation. One part sums the energies on the 6 atomic planes of Ag nearest the fault, and is uncertain by about 0.7, from the reference alone. The other is from the fault's own stress, as each per cent changes the lattice by −0.028%, taken as alike along all axes.", "r2SCAN": -0.4, "its_parts": {"from_the_sites": -0.2, "from_the_lattice": -0.2}}, "relaxation_volume_at_the_reference_from_the_cell's_pressure_r2SCAN_ang3": -1.4, "clean_fault_r2SCAN": {"energy_mJ_per_m2": 103, "expansion_along_the_normal_ang": 0.07, "volume_for_each_site_ang3": 17.36}, "perfect_crystal_r2SCAN": {"space_group": "Fm-3m (225)", "unstrained_cell_to_which_the_indices_refer": {"a_ang": 4.105, "b_ang": 4.105, "c_ang": 4.105, "alpha": 90.0, "beta": 90.0, "gamma": 90.0}, "bulk_modulus_at_fixed_shape_and_sites_GPa": 103}, "structures_r2SCAN": {"about": "The atoms are those nearest the guest, in Å from it, with z along the fault's normal.", "cell_ang": [[8.708, -5.028, 0.0], [0.0, 10.055, 0.0], [0.755, 0.436, 21.407]], "at_a_height_of_-1.22_ang": ["Ga 0.000 0.000 0.000", "Ag 0.744 -1.216 2.413", "Ag -0.681 1.253 2.413", "Ag -1.440 -0.831 -2.327", "Ag 1.447 -0.830 -2.336", "Ag 0.005 1.669 -2.336", "Ag -1.436 -2.494 0.038", "Ag -2.878 0.004 0.038", "Ag 1.441 2.494 0.039", "Ag 2.880 0.001 0.039", "Ag 1.447 -2.506 0.012", "Ag -1.447 2.506 0.012", "Ag -2.169 -1.252 2.494", "Ag 2.232 1.289 2.495", "Ag 2.913 1.682 -2.342", "Ag -0.001 -3.361 -2.354", "Ag -2.911 1.680 -2.354", "Ag -0.698 -3.755 2.469", "Ag -3.601 1.273 2.469", "Ag 3.661 -1.240 2.471", "Ag 0.757 3.791 2.471", "Ag -0.692 -0.399 4.825", "Ag 2.201 -3.742 2.460", "Ag -2.140 3.777 2.460", "Ag 0.002 -1.673 -4.712", "Ag -1.448 0.838 -4.712", "Ag 1.454 0.840 -4.712", "Ag -4.347 -0.835 -2.338", "Ag -2.896 -3.347 -2.338", "Ag 2.900 -3.353 -2.345"], "at_the_reference": ["Ga 0.000 0.000 0.000", "Ag 1.443 -2.499 0.000", "Ag -1.443 2.499 0.000", "Ag 1.440 0.832 2.359", "Ag 1.443 2.499 0.000", "Ag 2.886 0.000 0.000", "Ag -1.440 -0.832 -2.359", "Ag -1.443 -2.499 0.000", "Ag -2.886 0.000 0.000", "Ag -0.001 -1.665 2.359", "Ag 1.442 -0.832 -2.359", "Ag -1.442 0.832 2.359", "Ag 0.001 1.665 -2.359", "Ag 2.910 1.680 -2.378", "Ag -2.910 -1.680 2.378", "Ag 0.000 -3.360 -2.377", "Ag 2.910 -1.680 2.377", "Ag -2.910 1.680 -2.377", "Ag 0.000 3.360 2.377", "Ag 2.899 3.350 2.369", "Ag -4.350 -0.835 -2.369", "Ag 4.350 0.835 2.369", "Ag -2.899 -3.350 -2.369", "Ag 1.452 -4.185 2.368", "Ag 2.898 -3.350 -2.368", "Ag -2.898 3.350 2.368", "Ag -1.452 4.185 -2.368", "Ag 1.451 0.838 -4.739", "Ag -1.451 -0.838 4.739", "Ag 1.450 -0.838 4.740"]}, "run_times": ["r²SCAN relaxation of the perfect crystal, in our DFT code (1 atoms): 11 s on 8 vCPUs (AMD EPYC).", "r²SCAN single points of the perfect crystal, in our DFT code (9 atoms): 43 s on 8 vCPUs (AMD EPYC).", "r²SCAN relaxations and single points along a slip, in our DFT code, 2 runs (9 atoms): 97 to 761 s each on 16 vCPUs (AMD EPYC).", "a search of a guest's sites and forms on the learned potential PET-MAD (108 atoms): 50 s on 16 vCPUs (AMD EPYC).", "r²SCAN runs of the wide cell without a guest, in our DFT code, 2 runs (108 atoms): 140 to 490 s each on 16 vCPUs (AMD EPYC, Intel Xeon).", "r²SCAN relaxation and single point of a guest at one site, in our DFT code, 5 runs (108 atoms): 954 to 2,020 s each on 16 vCPUs (AMD EPYC 9755, Intel Xeon, Intel Xeon 6975P-C).", "PBEsol search for the perfect crystal's volume, in our DFT code (1 atoms): 5 s on 8 vCPUs (AMD EPYC).", "PBEsol single points on r²SCAN's structures, in our DFT code, 3 runs (108 atoms): 557 to 635 s each on 16 vCPUs (AMD EPYC, Intel Xeon).", "RPBE search for the perfect crystal's volume, in our DFT code (1 atoms): 6 s on 8 vCPUs (AMD EPYC).", "RPBE single points on r²SCAN's structures, in our DFT code, 3 runs (108 atoms): 200 to 525 s each on 16 vCPUs (AMD EPYC, AMD EPYC 9755, Intel Xeon 6975P-C)."]}